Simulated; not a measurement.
{"property": "nucleation of a metal on a surface: a small cluster, flat against heaped", "metal": "Ti", "atoms": 5, "substrate": "monolayer 1T-HfS₂", "series": ["Ti clusters on monolayer 1T-HfS₂, by the number of atoms", "Clusters of 5 atoms on monolayer 1T-HfS₂, by the metal", "Clusters of 5 Ti atoms, by the substrate"], "slab": "It's one free-standing layer. Its cell has 48 atoms.", "method": "Plane-wave PAW DFT, with a dipole correction, a 2×2 k-mesh and 0.03 eV of Gaussian smearing, from which the energies are extrapolated to none. r²SCAN+rVV10 (cutoff 450 eV) chose the structures. PBEsol (420 eV) and rev-vdW-DF2 (420 eV) relaxed those again wherever they give a value, with no wider search. Each of these has its own lattice constant. In the DFT code each final energy had a search for lower electronic states with collinear spins, which doesn't try every magnetic order. There is no spin–orbit, zero-point or thermal term, and no vibrations were calculated. The free atom is in each method's lowest state, which needn't be the real atom's.", "search": "The learned potentials PET-MAD-S v1.6.0 and PET-OMat-S v1.0.0 (with D3) and a third one relaxed 470 random, grown and altered starts, and any that split or came within 4.3 Å of its periodic image was dropped. r²SCAN+rVV10 at 450 eV on a 1×1 k-mesh shifted off Γ began to relax 20 of their low structures, and went on with 7, of which 4 had the full settings. A potential also chose some of the relaxations' steps, but every structure here ends on DFT's own forces (at most 0.06 eV/Å, or 0.08 in the other relaxed methods).", "definitions": "A cluster is heaped if an atom sits on top of others, or stands over 1.2 Å above one and clearly further from the slab, so an upright one counts. Any other is called flat, and can be tilted, puckered or even three-dimensional. Either may be a saddle. One under which a bond of the slab has parted counts apart, as reacted. Reactions, alloying and defects weren't searched for. But for their difference, the energies are of the lower of flat and heaped, and a positive binding is a gain.", "known_errors": "This method missed our own marks against measurements. In r²SCAN+rVV10, dimers' binding on metals had a median error of 47% (0.09 eV; always guessing the measured median gives 34%), too strong in 6 of 14, with the right sign in 10 of 11 changes over 0.1 eV. Lone atoms' binding, nearly all on metals, had a median error of 26% (0.53 eV; always guessing the measured median gives 15%), too strong in 21 of 26, with the right sign in 48 of 62 changes over 0.1 eV. Whether the flat cluster of six is the lower gave the observed wetting in 50 of 59 pairs, and wrongly said 'wets' in 9 and 'does not wet' in 0, while guessing that metals alone are wetted gets 50. No nitride, silica or passivated face was among these. A search of twice the effort from another seed, on 25 random pairs of this sort, ended over 0.1 eV lower for 8 of 129 structures and as much higher for 1 (by at most 1.2 eV, or 11% of that one's binding against free atoms). It found 6 forms that the first hadn't, and missed 3. With a denser mesh (and a metal one layer thicker) or a wider sheet, the binding per atom of 12 clusters of four against free atoms moved by at most 0.09 eV (2%). Heaped less flat moved by at most 0.11 eV (10% of its mean size), but for one case whose new search missed the lowest heap, by 2.0 eV.", "energies_eV": {"heaped less flat, for the whole cluster (positive if flat is lower)": {"r²SCAN+rVV10": 0.19, "PBEsol": 0.54, "rev-vdW-DF2": 0.1}, "binding per atom, against lone adatoms": {"r²SCAN+rVV10": -0.2, "PBEsol": -0.15, "rev-vdW-DF2": -0.15}, "binding of the last atom, against a lone adatom": {"r²SCAN+rVV10": 0.13, "PBEsol": 0.45, "rev-vdW-DF2": 0.15}, "energy per atom over the bulk metal": {"r²SCAN+rVV10": 0.93, "PBEsol": 0.64, "rev-vdW-DF2": 0.85}, "binding per atom, against free atoms": {"r²SCAN+rVV10": 3.94, "PBEsol": 5.18, "rev-vdW-DF2": 4.54}, "binding against two clusters, of 3 and 2 atoms": {"r²SCAN+rVV10": -0.45, "PBEsol": -0.44, "rev-vdW-DF2": -0.55}}, "agreement_on_the_sign": {"heaped less flat, for the whole cluster (positive if flat is lower)": "all 3 methods agree", "binding per atom, against lone adatoms": "all 3 methods agree"}, "structures_in_r²SCAN+rVV10": {"surface_cell_ang": [[14.53, 0.0], [7.27, 12.59]], "flat": {"shape": "planar", "raised_atoms": 0, "distances_between_neighbours_ang": [2.97, 3.13, 3.21, 3.27, 3.28, 3.29, 3.54], "each_atom's_nearest_in_the_slab_ang": ["S 2.27, S 2.45, S 2.56", "S 2.25, S 2.37, S 2.44", "S 2.27, S 2.37, S 2.44", "S 2.30, S 2.32, S 2.42", "S 2.34, S 2.34, S 2.49"], "heights_over_the_clean_slab's_highest_atom_but_H_ang": [1.1, 1.02, 0.97, 0.95, 1.04], "largest_move_of_a_slab_atom_but_H_ang": 0.31, "bader_charge_e": 5.22, "atoms'_Hirshfeld_moments_muB": [1.3, 0.8, -0.9, 0.9, 1.5], "moment_of_the_cell_muB": 4.0, "highest_filled_and_lowest_empty_level_on_the_mesh_from_the_vacuum_eV": [-4.02, -3.93], "binding_within_the_cluster_lifted_off_and_frozen_eV": 5.82, "binding_of_that_frozen_cluster_to_the_slab_eV": 13.91, "distance_to_its_periodic_image_ang": 7.8, "atoms_from_its_middle_ang": ["Ti 0.52 -2.15 0.08", "Ti 2.30 0.59 0.00", "Ti -0.98 0.41 -0.05", "Ti 0.76 3.50 -0.07", "Ti -2.60 -2.35 0.03"], "nearest_slab_atoms_ang": ["S 0.74 -0.36 -1.31", "S 2.75 2.73 -0.92", "S -1.24 2.67 -0.93", "S -1.01 -3.73 -0.99", "S -3.03 -0.29 -1.00", "S 0.72 5.80 -0.81", "S 4.29 -0.42 -0.97", "S -4.62 -3.52 -0.85", "S 2.44 -3.49 -0.96", "Hf 0.77 1.78 -2.52", "Hf -1.09 -1.44 -2.55", "Hf 2.50 4.74 -2.39", "Hf -1.07 4.75 -2.38", "Hf 2.51 -1.44 -2.60"]}, "heaped": {"shape": "three-dimensional", "raised_atoms": 1, "distances_between_neighbours_ang": [2.56, 2.58, 2.85, 3.06, 3.07, 3.09, 3.19, 3.19], "each_atom's_nearest_in_the_slab_ang": ["S 2.28, S 2.37, S 2.45", "S 2.28, S 2.49, S 2.50", "S 2.29, S 2.37, S 2.46", "S 3.41", "S 2.32, S 2.32, S 2.49"], "heights_over_the_clean_slab's_highest_atom_but_H_ang": [0.95, 1.11, 0.96, 2.95, 0.97], "largest_move_of_a_slab_atom_but_H_ang": 0.43, "bader_charge_e": 4.02, "atoms'_Hirshfeld_moments_muB": [0.7, -0.9, 0.8, 1.8, -0.6], "moment_of_the_cell_muB": 2.0, "highest_filled_and_lowest_empty_level_on_the_mesh_from_the_vacuum_eV": [-3.85, -3.71], "binding_within_the_cluster_lifted_off_and_frozen_eV": 8.0, "binding_of_that_frozen_cluster_to_the_slab_eV": 11.53, "distance_to_its_periodic_image_ang": 10.2, "atoms_from_its_middle_ang": ["Ti -1.55 0.07 -0.44", "Ti -0.01 -2.58 -0.28", "Ti 1.54 0.06 -0.43", "Ti 0.01 -0.40 1.56", "Ti 0.00 2.85 -0.41"], "nearest_slab_atoms_ang": ["S 0.00 -0.90 -1.82", "S -2.02 2.20 -1.35", "S 2.01 2.19 -1.35", "S -3.57 -0.94 -1.40", "S 3.56 -0.95 -1.40", "S 0.00 5.23 -1.16", "S -1.78 -3.99 -1.32", "S 1.77 -3.99 -1.32", "Hf -0.01 1.29 -2.94", "Hf -1.79 4.24 -2.77", "Hf 1.78 4.24 -2.77", "Hf -1.82 -1.99 -3.05", "Hf 1.81 -1.99 -3.05"]}}, "lone_adatom": {"binding_against_the_free_atom_eV": {"r²SCAN+rVV10": 4.15, "PBEsol": 5.33, "rev-vdW-DF2": 4.69}, "in_r²SCAN+rVV10": {"each_atom's_nearest_in_the_slab_ang": ["S 2.35, S 2.35, S 2.35"], "heights_over_the_clean_slab's_highest_atom_but_H_ang": [0.93], "largest_move_of_a_slab_atom_but_H_ang": 0.09, "bader_charge_e": 1.32, "atoms'_Hirshfeld_moments_muB": [1.6], "moment_of_the_cell_muB": 2.0, "work_function_eV": 4.61}}, "free_atom's_unpaired_electrons": {"r²SCAN+rVV10": 4.0, "PBEsol": 4.0, "rev-vdW-DF2": 3.5, "HSE06+D3(BJ)": 2.0}, "bulk_metal_cohesive_energy_eV": {"r²SCAN+rVV10": 4.87, "PBEsol": 5.82, "rev-vdW-DF2": 5.38}, "clean_slab_in_r²SCAN+rVV10": {"band_edges_from_the_vacuum_on_a_3x3_mesh_through_Gamma_eV": [-6.71, -5.08]}, "other_runs": "Those of the lone adatom, the clean slab and the other references are in this pair's record of two atoms, and each smaller cluster's in its own.", "run_times": ["relaxations with a learned potential, and not DFT, 5 runs (53 atoms): 1 to 20 s each on one shared H100.", "search for a cluster's structures on the learned potential PET-MAD-S v1.6.0 (53 atoms): 163 s on 8 vCPUs (Intel Xeon).", "search for a cluster's structures on the learned potential PET-OMat-S v1.0.0 (53 atoms): 295 s on 8 vCPUs (AMD EPYC).", "r²SCAN+rVV10 points of a first look at a cluster, in the DFT code, 11 runs (53 atoms): 213 to 862 s each on 8 vCPUs (AMD EPYC, AMD EPYC 9755, Intel Xeon).", "r²SCAN+rVV10 points of a first look at a cluster (first steps chosen on PET-OMat-S v1.0.0, corrected to them), in the DFT code, 4 runs (53 atoms): 307 to 510 s each on 8 vCPUs (AMD EPYC, AMD EPYC 9755, Intel Xeon).", "r²SCAN+rVV10 points of a first look at a cluster (first steps chosen on PET-MAD-S v1.6.0, corrected to them), in the DFT code, 5 runs (53 atoms): 279 to 610 s each on 8 vCPUs (AMD EPYC, AMD EPYC 9755, Intel Xeon).", "r²SCAN+rVV10 points that relax a cluster, in the DFT code, 3 runs (53 atoms): 148 to 430 s each on 8 vCPUs (AMD EPYC, AMD EPYC 9755, Intel Xeon).", "r²SCAN+rVV10 points that relax a cluster (first steps chosen on PET-MAD-S v1.6.0, corrected to them), in the DFT code, 2 runs (53 atoms): 259 to 1,285 s each on 8 vCPUs (AMD EPYC 9755, Intel Xeon).", "r²SCAN+rVV10 points that relax a cluster (first steps chosen on PET-OMat-S v1.0.0, corrected to them), in the DFT code, 2 runs (53 atoms): 325 to 364 s each on 8 vCPUs (AMD EPYC).", "r²SCAN+rVV10 points that relax a cluster, with the search for lower states (first steps chosen on PET-MAD-S v1.6.0, corrected to them), in the DFT code (53 atoms): 1,717 s on 16 vCPUs (AMD EPYC).", "r²SCAN+rVV10 points that relax a cluster, with the search for lower states, in the DFT code, 2 runs (53 atoms): 1,661 to 2,020 s each on 16 vCPUs (Intel Xeon 6975P-C).", "r²SCAN+rVV10 points that relax a cluster, with the search for lower states (first steps chosen on PET-OMat-S v1.0.0, corrected to them), in the DFT code (53 atoms): 1,341 s on 16 vCPUs (Intel Xeon).", "PBEsol points that relax a cluster, with the search for lower states (first steps chosen on PET-MAD-S v1.6.0, corrected to them), in the DFT code (53 atoms): 857 s on 16 vCPUs (Intel Xeon 6975P-C).", "rev-vdW-DF2 points that relax a cluster, with the search for lower states (first steps chosen on PET-MAD-S v1.6.0, corrected to them), in the DFT code (53 atoms): 1,179 s on 16 vCPUs (Intel Xeon 6975P-C).", "r²SCAN+rVV10 single points of a cluster lifted off its slab, with the search for lower states, in the DFT code, 2 runs (5 atoms): 1,408 to 1,977 s each on 8 vCPUs (AMD EPYC, Intel Xeon).", "PBEsol points that relax a cluster, with the search for lower states, in the DFT code (53 atoms): 340 s on 16 vCPUs (AMD EPYC 9755).", "rev-vdW-DF2 points that relax a cluster, with the search for lower states, in the DFT code (53 atoms): 333 s on 16 vCPUs (Intel Xeon 6975P-C)."]}